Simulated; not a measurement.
{"reaction": "PtCl2(CO)2 + N2H4 → Pt(NH2)2Cl2(CO)2", "what": "Oxidative addition in the gas: the metal inserts into the N–NH2 bond of N2H4.", "about": "One reaction of two uncharged molecules in the gas. The first is a precursor for atomic layer or chemical vapour deposition, a fragment of one or the product of its earlier exchanges, and the other a co-reactant, etchant, by-product or radical that it may meet. Such reactions run where doses overlap, and are only analogues of those on a surface. The reaction was listed by rule, so the same pair may react faster in another way, and its molecules may never have been made. Each is taken as a monomer, though some, such as BH3 and many of Al's, dimerise. Formulas show which atoms are joined, and no multiple bonds.", "method": {"program": "PySCF 2.15.1, in Gaussian basis sets with density fitting. Elements beyond Kr have scalar-relativistic core potentials, and lighter ones no relativity.", "search": "The learned potential OrbMol-v2 searched each molecule's shapes, conformers and spins. It sought the path from random guesses with the bonds half made, and by drawing the free molecules together, and followed each saddle down on both sides. Isomers of one complex are taken to interconvert freely.", "structures": "The lowest few forms of each molecule and the lowest path's saddles were relaxed in ωB97X-D3(BJ), in def2-TZVP with def2-SVP on C and H. So were that path's intermediates, and the reactants' complex and the deepest one where the potential binds them by over 34 kJ/mol, in one whole spin. That functional also gave the harmonic vibrations (by finite differences), the dipoles, the Mayer bond orders and the Hirshfeld charges, whose free atoms are spherical, spin-restricted Hartree–Fock ones.", "energies": "Single points on those structures in def2-TZVPD, with no counterpoise correction. ωB97M-V is the main method, and each molecule has the spin that is lowest in it. Open shells are unrestricted, and so is a singlet saddle, pair's complex or molecule with a partly filled d shell, where ωB97X-D3(BJ) finds that lower. Those states were tested for stability only in that functional, from which the others start. The d⁰ molecules of Cr, Ru and Os were tested too, unless a doubt says otherwise, but are taken as open shells only where all four functionals prefer that by 8 kJ/mol or more, since exact exchange favours it. Other singlet molecules are restricted and untested. r²SCAN has no exact exchange, and usually puts barriers too low. Spin–orbit coupling is left out, but for the levels of free O, OH and halogen atoms, which are from separate first-order PBE0 runs in our DFT code.", "CCSD(T)": "On restricted Hartree–Fock orbitals with a frozen core, in def2-TZVPP, plus MP2's change on going to def2-QZVPP. It isn't extrapolated to a complete basis. Transition metals' outer s and p shells, and the d shells of Ga to Br and In to I, are correlated in these valence bases with no counterpoise correction, which overbinds their saddles and complexes (by up to 26 kJ/mol, or 39%, in a few tests in MP2).", "thermal_terms": "Ideal gases at 1 bar, of rigid rotors with unscaled harmonic vibrations, each in one conformer. The entropy of modes under about 100 cm⁻¹ is damped by Grimme's formula. All the methods share these terms."}, "known_errors": ["Against measurements on small molecules, ωB97M-V missed three of our five marks. Its reaction enthalpies are off by 7 kJ/mol on average (8%) in 27 cases with no transition metal, which passed, and by 20 (24%) in 14 with one, which missed. Its 16 rates of abstraction are off threefold on average, which passed. Its 12 other rates are off twentyfold, and their changes between like cases by 106%, which missed. The worst are its only two of transition metals: Ti(NMe2)4 with NH3 is ten million times too slow, for no known reason, and Fe(CO)4 with H2, which changes spin, 20,000 times too fast. Its 20 activation energies are off by 7 kJ/mol (42%), which missed. In that order CCSD(T), which lacks that Ti case, is off by 6%, 16%, elevenfold, eightfold and 21%. Four more cases have no calculated rate. Nearly all the rates are of silanes and germanes, and none is of Mo, W, Ru, Rh or Ir, nor of an exchange between centres, a silylation, an addition to an oxo or a transfer of O.", "In 47 random cases with a rate, most of them small, a separate search from other random starts gave one over ten times higher in 1 (2%), by 300,000 times, and over ten times lower in 2.", "DFT refines only the potential's lowest saddle for a stage, unless that fails. "], "molecules": {"PtCl2(CO)2": {"spin": "singlet", "charges_e": ["Pt +0.33"], "dipole_D": 5.68, "symmetry_number": 2}, "N2H4": {"spin": "singlet", "reacting_bonds": ["N–N 1.42 Å, order 1.08"], "charges_e": ["N -0.23"], "dipole_D": 2.04, "symmetry_number": 2}, "Pt(NH2)2Cl2(CO)2": {"spin": "singlet", "reacting_bonds": ["Pt–N 2.00 Å, order 0.98"], "charges_e": ["Pt +0.55"], "dipole_D": 1.33, "symmetry_number": 2}}, "the_parted_bond_in_the_product": "N–N 2.90 Å, order 0.00", "reaction_enthalpy_at_298_K_kJ_mol": {"ωB97M-V": 71.7, "PW6B95-D3(BJ)": 81.3, "PBE0-D3(BJ)": 80.4, "r²SCAN-D4": 55.9, "CCSD(T)": 50.2, "range": "31.1 kJ/mol, 46% of their mean size", "signs": "agree"}, "of_which_zero_point_kJ_mol": -2.3, "reaction_entropy_at_298_K_J_mol_K": -165.7, "ωB97M-V_reaction_free_energy_at_1_bar_kJ_mol": {"100 °C": 133.7, "200 °C": 150.0, "300 °C": 165.9, "400 °C": 181.5}, "paths": [{"whole_spin": "singlet", "tries": 328, "path": "None was found, which doesn't show that the reaction is slow.", "lowest_complexes_found": [{"what": "the reactants' complex", "enthalpy_over_the_free_reactants_at_298_K_kJ_mol": {"ωB97M-V": -28.3, "PBE0-D3(BJ)": -28.2, "r²SCAN-D4": -29.4, "range": "1.2 kJ/mol, 4% of their mean size", "signs": "agree"}, "entropy_at_298_K_J_mol_K": -136.3, "parting": ["N–N 1.43 Å, order 1.04"], "forming": ["Pt–N 3.58 Å, order 0.00", "Pt–N 2.85 Å, order 0.06"], "charge_on_the_first_reactants_atoms_e": -0.01}]}], "notes_on_the_results": {"doubts": ["A complex didn't converge in PW6B95-D3(BJ)."]}, "run_times": ["search over shapes, conformers and spins, with the learned potential OrbMol-v2, 3 runs (6 to 13 atoms): 16 to 109 s each on 4 vCPUs (AMD EPYC).", "ωB97X-D3(BJ) relaxations and vibrations, and single points in four functionals, in PySCF (7 atoms): 2,332 s on 16 vCPUs (AMD EPYC).", "ωB97X-D3(BJ) relaxations and vibrations, and single points in four functionals, in PySCF (6 atoms): 35 s on 4 vCPUs (AMD EPYC).", "ωB97X-D3(BJ) relaxations and vibrations, and single points in four functionals, in PySCF (13 atoms): 1,824 s on 8 vCPUs (AMD EPYC).", "search for a reaction's path, with the learned potential OrbMol-v2, 3 runs (13 atoms): 347 to 868 s each on 16 vCPUs (AMD EPYC).", "ωB97X-D3(BJ) relaxation of a complex, its vibrations, and single points in four functionals, in PySCF (13 atoms): 2,812 s on 8 vCPUs (AMD EPYC).", "CCSD(T) in a triple-zeta basis, and MP2 in that and a quadruple-zeta one, in PySCF (7 atoms): 822 s on 16 vCPUs (AMD EPYC).", "CCSD(T) in a triple-zeta basis, and MP2 in that and a quadruple-zeta one, in PySCF (6 atoms): 22 s on 4 vCPUs (AMD EPYC).", "CCSD(T) in a triple-zeta basis, and MP2 in that and a quadruple-zeta one, in PySCF (13 atoms): 3,738 s on 32 vCPUs (AMD EPYC)."]}